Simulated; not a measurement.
{"material": "I-43d Y₂C₃(110) on C2/m BiSe₂(100)", "family": "metals on semiconductors and insulators", "design": {"substrate": "BiSe2", "film": "Y2C3", "fit": 1}, "method": "One abrupt interface between two stoichiometric slabs in vacuum, at 0 K, with the film strained to the substrate. Indices are on the axes of each space group's standard setting. Each crystal was relaxed beforehand in r²SCAN+rVV10 in VASP. The learned potential PET-MAD ranked its faces and endings, and with D3 chose the arrangement, and but for magnetic metals and some other magnets set the film's thinning and inner displacements and each slab's far face, which DFT holds as they are. r²SCAN+rVV10 in our DFT code (PAW, 480 eV, dipole correction) relaxed up to 6 Å on each side of the interface, and the same atoms of each slab alone, for up to three pairs of endings. The values are those of the pair with the highest work of separation less the cost of its two cuts, which is the potential's less what the bare slabs gain in DFT. Band edges are those of the unstrained bulk crystals in HSE06, plus any spin–orbit shift, lined up by the atoms' potentials in each slab's middle, and followed to the interface along any field there. The spin–orbit shifts of BiSe₂ are HSE06's own, on that build. They're how far the whole zone's edges move, against the mean potential, when the coupling is turned on.", "check_against_measurements": {"summary": "The barriers were compared with published measurements on 249 pairs, whatever face was measured and with a pair's two barriers related by its measured gap, and were 0.45 eV off for electrons and 0.53 for holes (root mean square), with the largest misses on wide gaps. Their differences between two substrates under one metal beat predicting none, though for electrons only narrowly without the gaps of over 5 eV, but those between two metals on one substrate didn't: they were 0.44 eV off against 0.38, though 70% of those measured at 0.2 eV or more had the right sign. The works were compared with those of 62 pairs, mostly from liquid drops on ceramics or glass and then raised by 28% (the median by which the solid metals' calculated surface energies exceed their liquids' measured surface tensions), and were 0.76 J/m² too high on average, most of all on nitrides, SiC and diamond, and their differences were worse than predicting none (1.04 against 0.54 J/m²). The dipole is unchecked. Where two metals' barriers were calculated to differ by 0.65 eV or more, the measured difference was typically a third of that, so a ranking of metals is the calculation's, and may not hold in real contacts. The 25 electron barriers that were calculated at 0.6 eV or less, with 1.5 eV or more for holes, were 0.5 eV too low on average. About a fifth of the library was added after this comparison: most of its magnets, ordered alloys and semimetals, every crystal of over 24 atoms, and those with Pr, Nd or a noble gas. Eleven electron barriers with those metals, seven of them Cr's, were then 0.77 eV off, or 0.43 without Cr on BN, which was 2.2 eV too low. Three more were stopped unfinished.", "properties": {"electron barrier": {"bar": "missed, with an error in a change of substrate of 0.63 eV, against a bar of 0.40 and 1.31 for predicting no change", "least_change_taken_as_resolved": "0.65 eV"}, "hole barrier": {"bar": "missed, with an error in a change of substrate of 0.80 eV, against a bar of 0.40 and 1.71 for predicting no change", "least_change_taken_as_resolved": "0.8 eV"}}, "failed": {"a barrier's change between two metals on one substrate": "an error of 0.44 eV, against a bar of 0.40 and 0.38 for predicting no change", "work of separation": "an error in a change of 1.04 J/m², against a bar of 0.45 and 0.54 for predicting no change"}}, "known_limit": "Against measurements of liquid metals on crystals with a gap, this method's works of separation did worse than predicting no change. They are those of ideal, clean faces, and can be many times the measured ones, above all on diamond, SiC and nitrides. Our DFT code often warns that a k-mesh, which is shifted off Γ, lacks the crystal's symmetry. For 107 bulk crystals with that warning, the HSE06 gaps were within 0.1 eV of VASP's. Its effect on the slabs is untested.", "warnings": ["Nothing tests how far the two crystals would react in time, or whether this interface could be grown. Other faces, endings or oxygen contents can give very different values."], "caution": "Some of these results are doubtful; see the notes after them.", "substrate": {"formula": "BiSe2", "space_group": "C2/m", "lattice_lengths_A": [16.756, 4.162, 12.138], "face": "(100)", "cells_in_the_ending": 1, "outer_planes_before_relaxing": "BiSe, Se at 0.7 Å, Bi at 1.3 Å, Se at 1.7 Å", "on_the_relaxed_bare_face": "each element's outermost atom lies at a depth of 0.0 Å for Se and 0.9 Å for Bi", "hse06_gap_eV": 0.7, "r2scan_rvv10_gap_without_spin_orbit_coupling_eV": 1.05, "spin_orbit_coupling_included": true, "bare_ionisation_energy_eV": 5.88, "bare_electron_affinity_eV": 5.18}, "film": {"formula": "Y2C3", "space_group": "I-43d", "lattice_lengths_A": [8.221, 8.221, 8.221], "face": "(110)", "cells_in_the_ending": 1, "outer_planes_before_relaxing": "Y₂C, Y at 0.6 Å, C₃ at 1.4 Å, C at 1.7 Å", "on_the_relaxed_bare_face": "each element's outermost atom lies at a depth of 0.0 Å for Y and 0.2 Å for C", "note": "The lattice lengths are the unstrained crystal's, and the bare levels the strained film's.", "bare_work_function_eV": 2.91}, "fit": "2 cells of Y₂C₃(110) on 2 of BiSe₂(100), with [001] along [010], in 101.0 Å² and 176 atoms; the film is strained by +4.4% and +1.3% in the plane and −1.7% along its normal", "values": {"electron_barrier_eV": null, "hole_barrier_eV": null, "work_of_separation_J_per_m2": 2.7, "shortest_distance_across_A": 2.79, "interface_dipole_eV": null}, "standard_errors": {"electron_barrier_eV": null, "hole_barrier_eV": null, "interface_dipole_eV": null}, "definitions": {"electron_barrier_eV": "The substrate's conduction edge less the Fermi level.", "hole_barrier_eV": "The Fermi level less the substrate's valence edge.", "work_of_separation_J_per_m2": "The energy to part the interface into two relaxed slabs, with the film still strained.", "shortest_distance_across_A": "The shortest distance between an atom of the substrate and one of the film.", "interface_dipole_eV": "How far joining raises the film's levels against the substrate's, from where a common vacuum level puts them.", "standard_errors": "Rough allowances for tied endings, a field in a slab, charge in r²SCAN's bands or a semimetal's gap on the k-mesh. They aren't statistical, and leave out the method's own error."}, "search": ["the learned potential PET-MAD, with D3's dispersion, relaxed 48 placings of 3 pairs of endings, and has a work of separation of 2.69 J/m² for this one", "BiSe₂ ends, before relaxing and in one cell of its face, in BiSe, Se at 0.7 Å, Bi at 1.3 Å, Se at 1.7 Å", "Y₂C₃ ends, before relaxing and in one cell of its face, in Y₂C, Y at 0.6 Å, C₃ at 1.4 Å, C at 1.7 Å"], "other_endings": null, "bonding": "shortest distance across 2.79 Å (Y–Se, the film's atom first); contacts within 1.17 times their covalent radii and 0.7 Å of both atoms' shortest: Y–Se 15.8 per nm² at 2.79–3.19 Å, Y–Bi 2.0 per nm² at 3.24–3.45 Å", "structure": {"cell_A": [[8.324, 0.0, 0.0], [0.0, 12.138, 0.0], [0.0, 0.0, 51.84]], "symbols": "Se Bi Se Bi Se Se Se Se Bi Se Bi Se Se Bi Se Bi Se Se Se Se Bi Se Bi Se Se Bi Se Bi Se Se Se Se Bi Se Bi Se Se Bi Se Bi Se Se Se Se Bi Se Bi Se Se Bi Se Bi Se Se Se Se Bi Se Bi Se Se Bi Se Bi Se Se Se Se Bi Se Bi Se Se Bi Se Bi Se Se Se Se Bi Se Bi Se Se Bi Se Bi Se Se Se Se Bi Se Bi Se C Y C C C C Y C Y Y C Y C C C C Y C Y Y C Y C C C C Y C Y Y C Y C C C C Y C Y Y C Y C C C C Y C Y Y C Y C C C C Y C Y Y C Y C C C C Y C Y Y C Y C C C C Y C Y Y", "substrate_atoms": 96, "positions_from_the_learned_potential_A": [[0.02, 0.5, 6.61], [1.55, 4.27, 7.35], [2.45, 6.6, 7.82], [2.11, 12.07, 8.4], [4.18, 9.94, 8.57], [7.75, 4.07, 9.22], [4.18, 1.92, 10.21], [0.01, 8.91, 10.72], [2.1, 6.9, 11.1], [2.04, 11.71, 11.8], [2.08, 2.25, 12.34], [0.0, 5.17, 12.49], [2.08, 8.13, 13.57], [4.16, 11.06, 13.72], [0.0, 1.59, 14.29], [0.0, 6.49, 14.88], [2.08, 4.43, 15.22], [2.08, 11.27, 15.87], [2.08, 9.09, 16.84], [2.08, 3.79, 17.49], [0.0, 1.73, 17.83], [4.16, 6.63, 18.42], [0.0, 9.29, 18.99], [2.08, 0.08, 19.14], [0.0, 3.04, 20.23], [2.08, 5.97, 20.38], [2.08, 8.64, 20.95], [2.08, 1.4, 21.54], [4.16, 11.47, 21.88], [0.0, 6.18, 22.53], [4.16, 4.0, 23.49], [0.0, 10.84, 24.15], [2.08, 8.78, 24.49], [2.08, 1.54, 25.08], [2.08, 4.2, 25.65], [0.0, 7.13, 25.8], [2.08, 10.09, 26.88], [4.16, 0.88, 27.03], [0.05, 3.53, 27.59], [0.06, 8.34, 28.22], [2.02, 6.38, 28.88], [2.14, 1.05, 29.34], [2.0, 11.1, 30.51], [3.39, 4.68, 32.36], [0.91, 4.88, 30.8], [0.62, 7.03, 32.62], [7.9, 11.4, 31.63], [4.86, 1.03, 32.81], [4.18, 0.5, 6.61], [5.72, 4.27, 7.35], [6.61, 6.6, 7.82], [6.27, 12.07, 8.4], [0.02, 9.94, 8.57], [3.59, 4.07, 9.22], [0.01, 1.92, 10.21], [4.17, 8.91, 10.72], [6.26, 6.9, 11.1], [6.21, 11.71, 11.8], [6.24, 2.25, 12.34], [4.16, 5.17, 12.49], [6.24, 8.13, 13.57], [8.32, 11.06, 13.72], [4.16, 1.59, 14.29], [4.16, 6.49, 14.88], [6.24, 4.43, 15.22], [6.24, 11.27, 15.87], [6.24, 9.09, 16.84], [6.24, 3.79, 17.49], [4.16, 1.73, 17.83], [8.32, 6.63, 18.42], [4.16, 9.29, 18.99], [6.24, 0.08, 19.14], [4.16, 3.04, 20.23], [6.24, 5.97, 20.38], [6.24, 8.64, 20.95], [6.24, 1.4, 21.54], [8.32, 11.47, 21.88], [4.16, 6.18, 22.53], [8.32, 4.0, 23.49], [4.16, 10.84, 24.15], [6.24, 8.78, 24.49], [6.24, 1.54, 25.08], [6.24, 4.2, 25.65], [4.16, 7.13, 25.8], [6.24, 10.09, 26.88], [8.32, 0.88, 27.03], [4.14, 3.56, 27.64], [4.22, 8.5, 28.12], [6.25, 6.33, 28.41], [6.24, 0.75, 29.12], [6.32, 9.58, 30.51], [6.36, 5.29, 30.52], [4.84, 2.72, 30.32], [3.47, 9.36, 33.83], [6.23, 8.25, 32.81], [7.67, 3.4, 33.8], [8.27, 3.73, 45.23], [6.34, 8.99, 45.11], [7.2, 4.25, 44.81], [7.81, 7.14, 44.35], [4.81, 1.6, 44.27], [7.28, 10.85, 44.07], [1.6, 11.85, 43.58], [7.45, 11.67, 43.08], [7.08, 2.31, 43.19], [4.93, 11.43, 43.07], [1.38, 2.31, 43.01], [8.01, 8.97, 42.26], [1.3, 1.6, 41.88], [7.22, 4.46, 41.75], [1.73, 10.23, 41.75], [5.21, 1.08, 41.32], [7.92, 11.99, 40.68], [5.47, 0.17, 40.39], [5.0, 9.55, 40.11], [7.09, 6.51, 40.16], [7.55, 9.37, 39.94], [5.93, 2.8, 39.61], [7.59, 10.23, 38.92], [7.9, 1.56, 38.88], [0.9, 1.4, 38.63], [7.59, 4.69, 38.53], [5.83, 12.0, 37.88], [7.51, 5.5, 37.45], [7.1, 8.39, 37.31], [0.93, 11.26, 37.3], [5.38, 2.72, 36.91], [7.96, 2.95, 36.76], [5.69, 1.67, 36.11], [7.06, 10.68, 35.89], [5.85, 10.26, 36.06], [1.38, 1.0, 35.49], [3.69, 11.94, 35.03], [1.23, 12.02, 34.85], [0.69, 9.64, 34.36], [7.15, 0.65, 34.47], [4.11, 9.8, 45.23], [2.18, 2.92, 45.11], [3.04, 10.32, 44.81], [3.65, 1.08, 44.35], [0.65, 7.67, 44.27], [3.12, 4.78, 44.07], [5.76, 5.78, 43.58], [3.29, 5.6, 43.08], [2.91, 8.38, 43.19], [0.77, 5.36, 43.07], [5.54, 8.38, 43.01], [3.85, 2.91, 42.26], [5.46, 7.67, 41.88], [3.05, 10.52, 41.75], [5.89, 4.16, 41.75], [1.04, 7.15, 41.32], [3.75, 5.92, 40.68], [1.31, 6.24, 40.39], [0.84, 3.48, 40.11], [2.92, 0.44, 40.16], [3.39, 3.3, 39.94], [1.76, 8.91, 39.6], [3.14, 4.16, 38.95], [3.74, 7.61, 38.87], [5.07, 7.41, 38.7], [3.47, 10.77, 38.5], [1.64, 5.88, 37.92], [3.41, 11.6, 37.42], [2.86, 2.28, 37.3], [5.02, 5.17, 37.36], [1.27, 8.84, 36.77], [3.84, 8.99, 36.75], [1.06, 7.72, 36.05], [2.9, 4.61, 35.94], [1.68, 4.21, 36.03], [5.31, 7.09, 35.6], [7.87, 5.94, 35.12], [5.39, 5.98, 34.96], [4.95, 3.53, 34.4], [2.99, 6.56, 34.34]], "relaxed_positions_A": [[0.02, 0.5, 6.61], [1.55, 4.27, 7.35], [2.45, 6.6, 7.82], [2.11, 12.07, 8.4], [4.18, 9.94, 8.57], [7.75, 4.07, 9.22], [4.18, 1.92, 10.21], [0.01, 8.91, 10.72], [2.1, 6.9, 11.1], [2.04, 11.71, 11.8], [2.08, 2.25, 12.34], [0.0, 5.17, 12.49], [2.08, 8.13, 13.57], [4.16, 11.06, 13.72], [0.0, 1.59, 14.29], [0.0, 6.49, 14.88], [2.08, 4.43, 15.22], [2.08, 11.27, 15.87], [2.08, 9.09, 16.84], [2.08, 3.79, 17.49], [0.0, 1.73, 17.83], [4.16, 6.63, 18.42], [0.0, 9.29, 18.99], [2.08, 0.08, 19.14], [0.0, 3.04, 20.23], [2.08, 5.97, 20.38], [2.08, 8.64, 20.95], [2.08, 1.4, 21.54], [4.16, 11.47, 21.88], [0.0, 6.18, 22.53], [4.16, 4.0, 23.49], [0.0, 10.84, 24.15], [2.08, 8.78, 24.49], [2.08, 1.54, 25.08], [2.08, 4.2, 25.65], [0.0, 7.13, 25.8], [2.08, 10.09, 26.88], [4.16, 0.88, 27.03], [0.04, 3.54, 27.58], [0.08, 8.35, 28.24], [2.02, 6.38, 28.84], [2.2, 1.07, 29.32], [2.16, 11.1, 30.49], [3.38, 4.64, 32.3], [0.9, 4.88, 30.8], [0.62, 7.06, 32.54], [8.08, 11.55, 31.55], [4.91, 1.11, 32.77], [4.18, 0.5, 6.61], [5.72, 4.27, 7.35], [6.61, 6.6, 7.82], [6.27, 12.07, 8.4], [0.02, 9.94, 8.57], [3.59, 4.07, 9.22], [0.01, 1.92, 10.21], [4.17, 8.91, 10.72], [6.26, 6.9, 11.1], [6.21, 11.71, 11.8], [6.24, 2.25, 12.34], [4.16, 5.17, 12.49], [6.24, 8.13, 13.57], [8.32, 11.06, 13.72], [4.16, 1.59, 14.29], [4.16, 6.49, 14.88], [6.24, 4.43, 15.22], [6.24, 11.27, 15.87], [6.24, 9.09, 16.84], [6.24, 3.79, 17.49], [4.16, 1.73, 17.83], [8.32, 6.63, 18.42], [4.16, 9.29, 18.99], [6.24, 0.08, 19.14], [4.16, 3.04, 20.23], [6.24, 5.97, 20.38], [6.24, 8.64, 20.95], [6.24, 1.4, 21.54], [8.32, 11.47, 21.88], [4.16, 6.18, 22.53], [8.32, 4.0, 23.49], [4.16, 10.84, 24.15], [6.24, 8.78, 24.49], [6.24, 1.54, 25.08], [6.24, 4.2, 25.65], [4.16, 7.13, 25.8], [6.24, 10.09, 26.88], [8.32, 0.88, 27.03], [4.13, 3.58, 27.6], [4.24, 8.48, 28.15], [6.28, 6.33, 28.42], [6.18, 0.74, 29.06], [6.45, 9.66, 30.57], [6.34, 5.3, 30.54], [4.76, 2.7, 30.33], [3.51, 9.47, 33.71], [6.27, 8.18, 32.8], [7.75, 3.46, 33.74], [8.27, 3.78, 45.19], [6.34, 9.04, 45.07], [7.2, 4.31, 44.77], [7.81, 7.2, 44.31], [4.81, 1.66, 44.23], [7.28, 10.91, 44.03], [1.6, 11.9, 43.54], [7.45, 11.73, 43.04], [7.08, 2.37, 43.15], [4.93, 11.48, 43.03], [1.37, 2.37, 42.97], [8.01, 9.03, 42.22], [1.3, 1.66, 41.84], [7.22, 4.51, 41.71], [1.73, 10.28, 41.71], [5.21, 1.13, 41.28], [7.92, 12.05, 40.64], [5.47, 0.23, 40.35], [5.0, 9.61, 40.07], [7.09, 6.57, 40.12], [7.55, 9.43, 39.9], [5.89, 2.91, 39.53], [7.48, 10.28, 38.86], [7.89, 1.62, 38.86], [0.88, 1.46, 38.58], [7.48, 4.76, 38.45], [5.82, 12.05, 37.81], [7.52, 5.63, 37.41], [7.09, 8.46, 37.3], [0.9, 11.38, 37.26], [5.35, 2.66, 36.84], [8.0, 2.99, 36.72], [5.79, 1.69, 36.03], [7.15, 10.73, 35.84], [5.93, 10.33, 35.98], [1.37, 1.07, 35.46], [3.7, 11.98, 34.93], [1.28, 12.08, 34.81], [0.76, 9.72, 34.3], [7.23, 0.67, 34.42], [4.11, 9.85, 45.19], [2.17, 2.97, 45.07], [3.04, 10.38, 44.77], [3.65, 1.13, 44.31], [0.65, 7.72, 44.23], [3.12, 4.84, 44.03], [5.76, 5.83, 43.54], [3.29, 5.66, 43.04], [2.91, 8.44, 43.15], [0.77, 5.42, 43.03], [5.54, 8.43, 42.97], [3.85, 2.96, 42.22], [5.46, 7.73, 41.84], [3.05, 10.58, 41.71], [5.89, 4.21, 41.71], [1.04, 7.2, 41.28], [3.75, 5.98, 40.64], [1.31, 6.3, 40.35], [0.84, 3.54, 40.07], [2.92, 0.5, 40.12], [3.39, 3.36, 39.9], [1.73, 8.98, 39.55], [3.32, 4.22, 38.87], [3.74, 7.67, 38.82], [5.07, 7.52, 38.63], [3.33, 10.82, 38.42], [1.63, 6.0, 37.82], [3.4, 11.66, 37.38], [2.87, 2.39, 37.28], [5.03, 5.35, 37.3], [1.26, 8.79, 36.78], [3.9, 8.98, 36.65], [1.28, 7.75, 35.94], [2.91, 4.71, 35.85], [1.71, 4.27, 36.04], [5.2, 7.13, 35.55], [7.89, 5.96, 35.0], [5.45, 6.03, 34.86], [5.02, 3.62, 34.36], [3.07, 6.62, 34.23]], "largest_force_eV_per_A": 0.103}, "notes_on_the_results": {"warnings": ["The slab of BiSe₂ carries a field. The values are less sure for that.", "The joined cell has rearranged, moving an atom of Se in BiSe₂ by 5.1 Å, and another search could end elsewhere.", "The crystals have begun to react or mix, and the values include that. These atoms have lost at least half of their shortest bonds to their own crystal, and are bonded to the other: 1 Se of BiSe₂ (from Se to Y) and 1 Se of BiSe₂ (from Bi to Y).", "Alone, the slab of BiSe₂ has rearranged, moving an atom of Se by 2.8 Å. Its bare levels are that slab's, and the work is measured against it.", "The comparison with measurements had no search of the whole zone, and took every spin–orbit shift from r²SCAN, so it doesn't test how the edges of BiSe₂ are found here."], "why_null": "Values of electron_barrier_eV, hole_barrier_eV, interface_dipole_eV and other_endings that aren't known to be sound are left out."}, "run_times": ["structure search with the learned potential PET-MAD and D3 (176 atoms): 667 s on 16 vCPUs (AMD EPYC).", "r²SCAN+rVV10 potentials and edges of a bulk crystal in our DFT code (12 atoms): 14 s on 16 vCPUs (AMD EPYC).", "HSE06 band edges of a bulk crystal in our DFT code (12 atoms): 15 s on 16 vCPUs (AMD EPYC).", "r²SCAN+rVV10 relaxation of a slab in our DFT code, 3 runs (96 to 176 atoms): 205 to 2,055 s each on 16 vCPUs (Intel Xeon).", "r²SCAN+rVV10 single point of a slab in our DFT code, 2 runs (176 atoms): 451 to 459 s each on 60 vCPUs (AMD EPYC, Intel Xeon).", "r²SCAN+rVV10 single point of a slab in our DFT code, 3 runs (80 to 96 atoms): 82 to 347 s each on 16 vCPUs (Intel Xeon).", "r²SCAN+rVV10 relaxation of a slab in our DFT code, 3 runs (80 to 176 atoms): 505 to 3,436 s each on 16 vCPUs (Intel Xeon).", "r²SCAN+rVV10 relaxation of a slab in our DFT code, 3 runs (80 to 176 atoms): 630 to 5,247 s each on 16 vCPUs (Intel Xeon).", "r²SCAN+rVV10 single point of a slab in our DFT code (176 atoms): 2,234 s on 60 vCPUs (Intel Xeon).", "r²SCAN+rVV10 single point of a slab in our DFT code (80 atoms): 429 s on 16 vCPUs (Intel Xeon).", "HSE06 band edges of BiSe₂, at listed points and over the zone, in our DFT code (12 atoms): 23 s on 16 vCPUs (AMD EPYC).", "HSE06 band edges of BiSe₂ over the zone, without and with spin–orbit coupling, each started from r²SCAN, in our DFT code (12 atoms): 514 s on 16 vCPUs (Intel Xeon)."]}